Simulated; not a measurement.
{"material": "I-42d AgGaTe₂(101) on P31c Si₃N₄(10-10)", "family": "junctions of semiconductors and insulators", "design": {"substrate": "Si3N4 P31c", "film": "AgGaTe2", "fit": 1}, "method": "One abrupt interface between two stoichiometric slabs in vacuum, at 0 K, with the film strained to the substrate. Indices are on the axes of each space group's standard setting. Each crystal was relaxed beforehand in r²SCAN+rVV10 in VASP. The learned potential PET-MAD ranked its faces and endings, and with D3 chose the arrangement, and but for magnetic metals and some other magnets set the film's thinning and inner displacements and each slab's far face, which DFT holds as they are. r²SCAN+rVV10 in our DFT code (PAW, 480 eV, dipole correction) relaxed up to 6 Å on each side of the interface, and the same atoms of each slab alone, for up to three pairs of endings. The values are those of the pair with the highest work of separation less the cost of its two cuts, which is the potential's less what the bare slabs gain in DFT. Band edges are those of the unstrained bulk crystals in HSE06, plus any spin–orbit shift from r²SCAN in VASP, lined up by the atoms' potentials in each slab's middle, and followed to the interface along any field there.", "check_against_measurements": {"summary": "The valence offsets were compared with published measurements on 103 pairs, whatever face was measured, and the conduction offsets on 40, many of them derived from measured gaps. They were 0.91 and 0.93 eV off (root mean square). Half of the valence offsets were within 0.38 eV, but 19 missed by over 1 eV, and the worst by 3.9 eV. Sorted afterwards, those with a face that is said to be made neutral by a partly filled plane, or with a warning of a field, did no better than predicting no change, and those with a gap of over 6 eV were about 1.2 eV off. The work and the dipole are unchecked. About a fifth of the library was added after this comparison: most of its magnets, ordered alloys and semimetals, every crystal of over 24 atoms, and those with Pr, Nd or a noble gas.", "properties": {"valence offset": {"bar": "missed, with a mean error in a change of 0.92 eV, against a bar of 0.35 and 1.76 for predicting no change", "least_change_taken_as_resolved": "0.95 eV"}, "conduction offset": {"bar": "missed, with a mean error in a change of 0.70 eV, against a bar of 0.35 and 1.42 for predicting no change", "least_change_taken_as_resolved": "0.95 eV"}}}, "known_limit": "Our DFT code often warns that a k-mesh, which is shifted off Γ, lacks the crystal's symmetry. For 107 bulk crystals with that warning, the HSE06 gaps were within 0.1 eV of VASP's. Its effect on the slabs is untested.", "warnings": ["Only those faces of Si₃N₄ that have small cells were tried, so it may have one of lower energy.", "Nothing tests how far the two crystals would react in time, or whether this interface could be grown. Other faces, endings or oxygen contents can give very different values."], "caution": "Some of these results are doubtful; see the notes after them.", "substrate": {"formula": "Si3N4", "space_group": "P31c", "lattice_lengths_A": [7.744, 7.744, 5.614], "face": "(10-10)", "cells_in_the_ending": 1, "outer_planes_before_relaxing": "Si, SiN at 0.7 Å, N₄ at 1.2 Å, Si at 1.7 Å (the cut goes through a plane of Si₂, and leaves it partly filled, with Si)", "on_the_relaxed_bare_face": "each element's outermost atom lies at a depth of 0.0 Å for Si and 0.1 Å for N", "hse06_gap_eV": 6.14, "r2scan_rvv10_gap_without_spin_orbit_coupling_eV": 5.31, "spin_orbit_coupling_included": false, "bare_ionisation_energy_eV": 6.66, "bare_electron_affinity_eV": 0.52}, "film": {"formula": "AgGaTe2", "space_group": "I-42d", "lattice_lengths_A": [6.32, 6.32, 12.068], "face": "(101)", "cells_in_the_ending": 1, "outer_planes_before_relaxing": "Te, Ga at 0.6 Å, Te at 1.3 Å, Ga at 2.0 Å", "on_the_relaxed_bare_face": "each element's outermost atom lies at a depth of 0.0 Å for Te, 1.2 Å for Ga and 3.2 Å for Ag", "note": "The lattice lengths are the unstrained crystal's, and the bare levels the strained film's.", "hse06_gap_eV": 1.06, "r2scan_rvv10_gap_without_spin_orbit_coupling_eV": 0.77, "spin_orbit_coupling_included": true, "bare_ionisation_energy_eV": 5.22, "bare_electron_affinity_eV": 4.16}, "fit": "3 cells of AgGaTe₂(101) on 3 of Si₃N₄(10-10), with [11-1] along [1-210], in 130.4 Å² and 348 atoms; the film is strained by +3.5% and −2.4% in the plane and −0.1% along its normal", "values": {"valence_offset_eV": 1.35, "conduction_offset_eV": -3.73, "work_of_separation_J_per_m2": 1.14, "shortest_distance_across_A": 1.85, "interface_dipole_eV": -0.1, "alignment": "straddling (type I), with the lower conduction edge in AgGaTe₂ and the higher valence edge in AgGaTe₂"}, "standard_errors": {}, "definitions": {"valence_offset_eV": "The film's valence edge less the substrate's.", "conduction_offset_eV": "The film's conduction edge less the substrate's.", "work_of_separation_J_per_m2": "The energy to part the interface into two relaxed slabs, with the film still strained.", "shortest_distance_across_A": "The shortest distance between an atom of the substrate and one of the film.", "interface_dipole_eV": "How far joining raises the film's levels against the substrate's, from where a common vacuum level puts them."}, "search": ["the learned potential PET-MAD, with D3's dispersion, relaxed 128 placings of 4 pairs of endings, and has a work of separation of 1.15 J/m² for this one", "Si₃N₄ ends, before relaxing and in one cell of its face, in Si, SiN at 0.7 Å, N₄ at 1.2 Å, Si at 1.7 Å (the cut goes through a plane of Si₂, and leaves it partly filled, with Si)", "AgGaTe₂ ends, before relaxing and in one cell of its face, in Te, Ga at 0.6 Å, Te at 1.3 Å, Ga at 2.0 Å"], "other_endings": ["in the same DFT with AgGaTe₂ ending in Ag, Te at 0.7 Å, Ag at 1.4 Å, Te at 2.2 Å, which ranks 0.15 J/m² behind: valence offset +1.28 eV, conduction offset −3.81 eV, dipole −0.27 eV and work of separation 1.00 J/m², with a bare ionisation energy of 5.11 eV for AgGaTe₂ and Ag–N nearest across (its joined cell's furthest atom, of Ag, moved 2.58 Å; less sure, for states deep in a bare slab's gap, a rearranged joined cell and a rearranged bare slab)", "in the same DFT with Si₃N₄ ending in N₂, Si₂N at 0.5 Å, Si at 1.1 Å, Si at 1.7 Å (the cut goes through a plane of N₄, and leaves it partly filled, with N₂), which ranks 0.44 J/m² behind: valence offset +2.22 eV, conduction offset −2.87 eV, dipole −1.00 eV and work of separation 0.93 J/m², with a bare ionisation energy of 8.43 eV for Si₃N₄ and Ga–N nearest across (its joined cell's furthest atom, of Ga, moved 1.46 Å; less sure, for a rearranged joined cell, a rearranged bare slab and the start of a reaction or of mixing)"], "bonding": "shortest distance across 1.85 Å (Ga–N, the film's atom first); contacts within 1.17 times their covalent radii and 0.7 Å of both atoms' shortest: Ga–N 2.3 per nm² at 1.85–1.91 Å, Te–N 0.8 per nm² at 2.07 Å, Ga–Si 0.8 per nm² at 2.31 Å, Te–Si 3.1 per nm² at 2.54–2.68 Å", "structure": {"cell_A": [[0.0, 7.744, 0.0], [-16.841, 0.0, 0.0], [0.0, 0.0, 56.0]], "symbols": "Si Si N N N N N Si Si Si Si N N N N N N Si Si Si Si N N N N N Si Si Si Si N N N N N Si Si Si Si N N N N N N Si Si Si Si N N N N N Si Si Si Si N N N N N Si Si Si Si N N N N N N Si Si Si Si N N N N N Si Si Si Si N N N N N Si Si Si Si N N N N N N Si Si Si Si N N N N N Si Si Si Si N N N N N Si Si Si Si N N N N N N Si Si Si Si N N N N N Si Si Si Si N N N N N Si Si Si Si N N N N N N Si Si Si Si N N N N N Si Si Si Si N N N N N Si Si Si Si N N N N N N Si Si Si Si N N N N N Si Si Si Si N N N N N Si Si Si Si N N N N N N Si Si Si Si N N N N N Si Si Si Si N N N N N Si Si Si Si N N N N N N Si Si Si Si N N N N N Si Si Ag Te Ag Te Ga Te Ga Te Ag Te Ag Te Ga Te Ga Te Ag Te Ag Te Ga Te Ga Te Ag Te Ag Te Ga Te Ga Te Ag Te Ag Te Ga Te Ga Te Ag Te Ag Te Ga Te Ga Te Ag Te Ag Te Ga Te Ga Te Ag Te Ag Te Ga Te Ga Te Ag Te Ag Te Ga Te Ga Te Ag Te Ag Te Ga Te Ga Te Ag Te Ag Te Ga Te Ga Te Ag Te Ag Te Ga Te Ga Te", "substrate_atoms": 252, "positions_from_the_learned_potential_A": [[-5.66, 0.75, 7.29], [-8.59, 2.34, 7.91], [-9.63, 1.05, 7.43], [-6.95, 1.63, 7.76], [-9.04, 3.83, 7.56], [-11.15, 6.88, 7.78], [-8.28, 6.31, 8.14], [-9.55, 7.31, 8.39], [-6.77, 6.42, 8.9], [-6.82, 1.58, 9.58], [-8.57, 4.72, 8.88], [-6.88, 4.86, 9.57], [-8.33, 2.3, 9.73], [-9.64, 7.73, 10.06], [-6.77, 7.7, 10.07], [-11.06, 2.43, 10.07], [-9.76, 4.97, 10.19], [-5.64, 4.11, 10.5], [-9.63, 1.61, 10.59], [-9.61, 6.41, 11.14], [-6.79, 7.4, 11.75], [-11.0, 6.51, 12.16], [-8.21, 6.5, 12.14], [-5.93, 3.87, 12.24], [-9.7, 1.69, 12.31], [-6.89, 1.16, 12.62], [-5.61, 2.3, 12.89], [-5.61, 5.22, 13.27], [-8.42, 1.35, 13.44], [-8.42, 6.17, 13.82], [-9.7, 5.03, 14.09], [-6.89, 5.56, 14.4], [-8.74, 7.74, 14.47], [-11.01, 2.66, 14.57], [-8.2, 2.63, 14.59], [-9.59, 3.56, 15.01], [-6.78, 2.56, 15.59], [-6.78, 5.5, 16.13], [-8.42, 0.22, 16.16], [-6.89, 1.03, 16.4], [-8.2, 6.32, 16.69], [-9.58, 3.87, 16.71], [-6.78, 3.87, 16.71], [-11.01, 6.32, 16.73], [-9.7, 1.03, 17.01], [-5.61, 0.22, 17.26], [-9.59, 5.5, 17.29], [-9.59, 2.56, 17.83], [-6.78, 3.56, 18.41], [-11.01, 2.63, 18.82], [-8.2, 2.66, 18.84], [-5.93, 0.0, 18.94], [-9.7, 5.56, 19.02], [-6.89, 5.03, 19.32], [-5.61, 6.17, 19.59], [-5.61, 1.35, 19.98], [-8.42, 5.22, 20.14], [-8.42, 2.3, 20.53], [-9.7, 1.16, 20.8], [-6.87, 1.73, 21.11], [-8.75, 3.89, 21.18], [-11.01, 6.5, 21.27], [-8.19, 6.5, 21.28], [-9.58, 7.4, 21.68], [-6.79, 6.45, 22.3], [-6.76, 1.71, 22.87], [-8.43, 4.13, 22.88], [-6.94, 4.96, 23.22], [-8.24, 2.47, 23.34], [-9.64, 7.72, 23.35], [-6.82, 0.05, 23.37], [-11.07, 2.5, 23.43], [-9.7, 4.89, 23.81], [-5.62, 4.38, 24.32], [-9.63, 1.63, 23.82], [-9.66, 6.45, 24.56], [-6.79, 7.27, 25.02], [-11.07, 6.48, 25.55], [-8.37, 6.81, 25.62], [-5.8, 3.71, 25.97], [-9.71, 1.61, 25.52], [-6.9, 0.97, 26.02], [-5.6, 2.04, 26.32], [-8.57, 0.66, 26.35], [-0.04, 0.75, 7.29], [-2.97, 2.34, 7.91], [-4.02, 1.05, 7.43], [-1.34, 1.63, 7.76], [-3.43, 3.83, 7.56], [-5.53, 6.88, 7.78], [-2.66, 6.31, 8.14], [-3.93, 7.31, 8.39], [-1.16, 6.42, 8.9], [-1.21, 1.58, 9.58], [-2.96, 4.72, 8.88], [-1.27, 4.86, 9.57], [-2.72, 2.3, 9.73], [-4.03, 7.73, 10.06], [-1.15, 7.7, 10.07], [-5.45, 2.43, 10.07], [-4.15, 4.97, 10.19], [-0.03, 4.11, 10.5], [-4.01, 1.61, 10.59], [-4.0, 6.41, 11.14], [-1.17, 7.4, 11.75], [-5.39, 6.51, 12.16], [-2.6, 6.5, 12.14], [-0.32, 3.87, 12.24], [-4.08, 1.69, 12.31], [-1.28, 1.16, 12.62], [-0.0, 2.3, 12.89], [-0.0, 5.22, 13.27], [-2.81, 1.35, 13.44], [-2.81, 6.17, 13.82], [-4.08, 5.03, 14.09], [-1.28, 5.56, 14.4], [-3.12, 7.74, 14.47], [-5.4, 2.66, 14.57], [-2.59, 2.63, 14.59], [-3.97, 3.56, 15.01], [-1.17, 2.56, 15.59], [-1.17, 5.5, 16.13], [-2.81, 0.22, 16.16], [-1.28, 1.03, 16.4], [-2.59, 6.32, 16.69], [-3.97, 3.87, 16.71], [-1.16, 3.87, 16.71], [-5.4, 6.32, 16.73], [-4.08, 1.03, 17.01], [-0.0, 0.22, 17.26], [-3.97, 5.5, 17.29], [-3.97, 2.56, 17.83], [-1.17, 3.56, 18.41], [-5.4, 2.63, 18.82], [-2.59, 2.66, 18.84], [-0.32, 0.0, 18.94], [-4.08, 5.56, 19.02], [-1.28, 5.03, 19.32], [-0.0, 6.17, 19.59], [-0.0, 1.35, 19.98], [-2.81, 5.22, 20.14], [-2.81, 2.3, 20.53], [-4.08, 1.16, 20.8], [-1.25, 1.74, 21.12], [-3.11, 3.88, 21.19], [-5.4, 6.52, 21.28], [-2.59, 6.51, 21.27], [-3.98, 7.43, 21.7], [-1.18, 6.42, 22.25], [-1.21, 1.65, 22.85], [-2.8, 4.09, 22.89], [-1.29, 4.94, 23.17], [-2.63, 2.45, 23.41], [-4.01, 0.02, 23.37], [-1.21, 0.01, 23.32], [-5.48, 2.57, 23.63], [-4.01, 4.89, 23.78], [-0.05, 4.63, 24.36], [-4.06, 1.65, 23.95], [-4.02, 6.44, 24.52], [-1.2, 7.29, 24.97], [-5.54, 6.2, 25.22], [-2.72, 6.77, 25.62], [-0.4, 3.79, 25.88], [-4.1, 1.47, 25.7], [-1.25, 1.0, 25.93], [-0.12, 2.18, 25.54], [-2.86, 0.57, 26.43], [-11.27, 0.75, 7.29], [-14.2, 2.34, 7.91], [-15.24, 1.05, 7.43], [-12.57, 1.63, 7.76], [-14.65, 3.83, 7.56], [-16.76, 6.88, 7.78], [-13.89, 6.31, 8.14], [-15.16, 7.31, 8.39], [-12.39, 6.42, 8.9], [-12.43, 1.58, 9.58], [-14.18, 4.72, 8.88], [-12.49, 4.86, 9.57], [-13.95, 2.3, 9.73], [-15.26, 7.73, 10.06], [-12.38, 7.7, 10.07], [-16.67, 2.43, 10.07], [-15.37, 4.97, 10.19], [-11.26, 4.11, 10.5], [-15.24, 1.61, 10.59], [-15.22, 6.41, 11.14], [-12.4, 7.4, 11.75], [-16.62, 6.51, 12.16], [-13.82, 6.5, 12.14], [-11.54, 3.87, 12.24], [-15.31, 1.69, 12.31], [-12.5, 1.16, 12.62], [-11.23, 2.3, 12.89], [-11.23, 5.22, 13.27], [-14.04, 1.35, 13.44], [-14.04, 6.17, 13.82], [-15.31, 5.03, 14.09], [-12.5, 5.56, 14.4], [-14.35, 7.74, 14.47], [-16.62, 2.66, 14.57], [-13.82, 2.63, 14.59], [-15.2, 3.56, 15.01], [-12.39, 2.56, 15.59], [-12.39, 5.5, 16.13], [-14.04, 0.22, 16.16], [-12.5, 1.03, 16.4], [-13.82, 6.32, 16.69], [-15.2, 3.87, 16.71], [-12.39, 3.87, 16.71], [-16.62, 6.32, 16.73], [-15.31, 1.03, 17.01], [-11.23, 0.22, 17.26], [-15.2, 5.5, 17.29], [-15.2, 2.56, 17.83], [-12.39, 3.56, 18.41], [-16.62, 2.63, 18.82], [-13.82, 2.66, 18.84], [-11.54, 0.0, 18.94], [-15.31, 5.56, 19.02], [-12.5, 5.03, 19.32], [-11.23, 6.17, 19.59], [-11.23, 1.35, 19.98], [-14.04, 5.22, 20.14], [-14.04, 2.3, 20.53], [-15.31, 1.16, 20.8], [-12.51, 1.68, 21.09], [-14.35, 3.88, 21.19], [-16.61, 6.51, 21.27], [-13.8, 6.49, 21.3], [-15.19, 7.41, 21.68], [-12.38, 6.41, 22.31], [-12.41, 1.63, 22.82], [-14.03, 4.1, 22.89], [-12.51, 4.91, 23.22], [-13.84, 2.44, 23.35], [-15.19, 7.73, 23.35], [-12.39, 7.74, 23.4], [-16.75, 2.4, 23.73], [-15.22, 4.89, 23.85], [-11.24, 4.1, 24.12], [-15.19, 1.6, 23.9], [-15.17, 6.48, 24.56], [-12.4, 7.4, 25.09], [-16.75, 6.24, 25.18], [-13.96, 6.92, 25.7], [-11.49, 3.77, 25.86], [-15.35, 1.6, 25.63], [-12.53, 1.14, 25.97], [-11.18, 2.14, 26.26], [-14.15, 0.77, 26.53], [-13.47, 5.36, 47.98], [-12.21, 7.55, 48.71], [-14.45, 0.38, 47.3], [-8.94, 5.83, 46.85], [-11.17, 7.24, 46.35], [-16.27, 7.17, 45.53], [-12.81, 3.43, 44.87], [-12.22, 5.94, 44.28], [-14.46, 7.34, 43.46], [-8.25, 4.79, 42.77], [-10.57, 6.11, 42.04], [-15.68, 6.15, 41.28], [-12.29, 2.26, 40.66], [-11.84, 4.79, 39.97], [-13.99, 6.17, 39.27], [-13.42, 0.96, 38.67], [-10.05, 4.95, 37.87], [-9.46, 7.57, 37.18], [-11.78, 1.15, 36.45], [-11.27, 3.77, 35.69], [-13.5, 5.04, 35.06], [-13.05, 7.57, 34.38], [-15.19, 1.21, 33.67], [-9.02, 6.32, 33.07], [-11.45, 7.32, 32.03], [-16.27, 7.64, 31.76], [-12.97, 3.71, 30.86], [-12.35, 6.03, 29.63], [-14.49, 7.44, 29.87], [-8.87, 4.96, 28.43], [-11.13, 5.23, 27.01], [-16.3, 7.07, 28.1], [-2.24, 2.78, 47.98], [-0.98, 4.97, 48.71], [-3.22, 5.54, 47.3], [-14.55, 3.25, 46.85], [-16.78, 4.66, 46.35], [-5.05, 4.59, 45.53], [-1.58, 0.84, 44.87], [-1.0, 3.36, 44.28], [-3.23, 4.76, 43.46], [-13.86, 2.21, 42.77], [-16.18, 3.53, 42.04], [-4.45, 3.57, 41.28], [-1.07, 7.43, 40.66], [-0.62, 2.21, 39.97], [-2.76, 3.59, 39.27], [-2.2, 6.12, 38.67], [-15.67, 2.37, 37.87], [-15.07, 4.99, 37.18], [-0.55, 6.31, 36.45], [-0.05, 1.18, 35.69], [-2.28, 2.46, 35.06], [-1.82, 4.99, 34.38], [-3.97, 6.37, 33.67], [-14.63, 3.73, 33.07], [-0.15, 4.94, 32.14], [-5.05, 5.34, 31.45], [-1.52, 1.49, 30.99], [-1.27, 3.99, 29.75], [-3.47, 5.37, 29.23], [-14.18, 2.08, 28.79], [-0.15, 4.75, 27.44], [-5.63, 4.71, 27.78], [-7.86, 0.2, 47.98], [-6.6, 2.39, 48.71], [-8.84, 2.96, 47.3], [-3.33, 0.67, 46.85], [-5.55, 2.08, 46.35], [-10.66, 2.01, 45.53], [-7.19, 6.01, 44.87], [-6.61, 0.78, 44.28], [-8.84, 2.18, 43.46], [-2.64, 7.38, 42.77], [-4.96, 0.95, 42.04], [-10.06, 0.99, 41.28], [-6.68, 4.84, 40.66], [-6.23, 7.37, 39.97], [-8.37, 1.01, 39.27], [-7.81, 3.54, 38.67], [-4.44, 7.53, 37.87], [-3.84, 2.41, 37.18], [-6.16, 3.73, 36.45], [-5.66, 6.35, 35.69], [-7.89, 7.62, 35.06], [-7.44, 2.41, 34.38], [-9.58, 3.79, 33.67], [-3.41, 1.15, 33.07], [-5.49, 2.82, 32.42], [-10.72, 2.41, 31.78], [-7.62, 6.35, 30.61], [-6.96, 1.39, 30.53], [-9.05, 2.81, 29.83], [-3.17, 0.38, 28.93], [-5.4, 1.99, 28.63], [-10.15, 0.95, 28.36]], "relaxed_positions_A": [[-5.66, 0.75, 7.29], [-8.59, 2.34, 7.91], [-9.63, 1.05, 7.43], [-6.95, 1.63, 7.76], [-9.04, 3.83, 7.56], [-11.15, 6.88, 7.78], [-8.28, 6.31, 8.14], [-9.55, 7.31, 8.39], [-6.77, 6.42, 8.9], [-6.82, 1.58, 9.58], [-8.57, 4.72, 8.88], [-6.88, 4.86, 9.57], [-8.33, 2.3, 9.73], [-9.64, 7.73, 10.06], [-6.77, 7.7, 10.07], [-11.06, 2.43, 10.07], [-9.76, 4.97, 10.19], [-5.64, 4.11, 10.5], [-9.63, 1.61, 10.59], [-9.61, 6.41, 11.14], [-6.79, 7.4, 11.75], [-11.0, 6.51, 12.16], [-8.21, 6.5, 12.14], [-5.93, 3.87, 12.24], [-9.7, 1.69, 12.31], [-6.89, 1.16, 12.62], [-5.61, 2.3, 12.89], [-5.61, 5.22, 13.27], [-8.42, 1.35, 13.44], [-8.42, 6.17, 13.82], [-9.7, 5.03, 14.09], [-6.89, 5.56, 14.4], [-8.74, 7.74, 14.47], [-11.01, 2.66, 14.57], [-8.2, 2.63, 14.59], [-9.59, 3.56, 15.01], [-6.78, 2.56, 15.59], [-6.78, 5.5, 16.13], [-8.42, 0.22, 16.16], [-6.89, 1.03, 16.4], [-8.2, 6.32, 16.69], [-9.58, 3.87, 16.71], [-6.78, 3.87, 16.71], [-11.01, 6.32, 16.73], [-9.7, 1.03, 17.01], [-5.61, 0.22, 17.26], [-9.59, 5.5, 17.29], [-9.59, 2.56, 17.83], [-6.78, 3.56, 18.41], [-11.01, 2.63, 18.82], [-8.2, 2.66, 18.84], [-5.93, 0.0, 18.94], [-9.7, 5.56, 19.02], [-6.89, 5.03, 19.32], [-5.61, 6.17, 19.59], [-5.61, 1.35, 19.98], [-8.42, 5.22, 20.14], [-8.42, 2.3, 20.53], [-9.7, 1.16, 20.8], [-6.87, 1.73, 21.12], [-8.74, 3.88, 21.19], [-11.01, 6.5, 21.28], [-8.19, 6.5, 21.29], [-9.59, 7.4, 21.68], [-6.79, 6.44, 22.31], [-6.77, 1.7, 22.88], [-8.43, 4.12, 22.89], [-6.94, 4.96, 23.23], [-8.24, 2.47, 23.36], [-9.64, 7.72, 23.36], [-6.81, 0.05, 23.38], [-11.07, 2.5, 23.44], [-9.7, 4.89, 23.81], [-5.62, 4.38, 24.32], [-9.63, 1.62, 23.84], [-9.65, 6.45, 24.56], [-6.79, 7.28, 25.04], [-11.07, 6.48, 25.55], [-8.37, 6.82, 25.63], [-5.79, 3.73, 25.99], [-9.72, 1.59, 25.54], [-6.9, 0.99, 26.04], [-5.6, 2.05, 26.35], [-8.56, 0.66, 26.38], [-0.04, 0.75, 7.29], [-2.97, 2.34, 7.91], [-4.02, 1.05, 7.43], [-1.34, 1.63, 7.76], [-3.43, 3.83, 7.56], [-5.53, 6.88, 7.78], [-2.66, 6.31, 8.14], [-3.93, 7.31, 8.39], [-1.16, 6.42, 8.9], [-1.21, 1.58, 9.58], [-2.96, 4.72, 8.88], [-1.27, 4.86, 9.57], [-2.72, 2.3, 9.73], [-4.03, 7.73, 10.06], [-1.15, 7.7, 10.07], [-5.45, 2.43, 10.07], [-4.15, 4.97, 10.19], [-0.03, 4.11, 10.5], [-4.01, 1.61, 10.59], [-4.0, 6.41, 11.14], [-1.17, 7.4, 11.75], [-5.39, 6.51, 12.16], [-2.6, 6.5, 12.14], [-0.32, 3.87, 12.24], [-4.08, 1.69, 12.31], [-1.28, 1.16, 12.62], [-0.0, 2.3, 12.89], [-0.0, 5.22, 13.27], [-2.81, 1.35, 13.44], [-2.81, 6.17, 13.82], [-4.08, 5.03, 14.09], [-1.28, 5.56, 14.4], [-3.12, 7.74, 14.47], [-5.4, 2.66, 14.57], [-2.59, 2.63, 14.59], [-3.97, 3.56, 15.01], [-1.17, 2.56, 15.59], [-1.17, 5.5, 16.13], [-2.81, 0.22, 16.16], [-1.28, 1.03, 16.4], [-2.59, 6.32, 16.69], [-3.97, 3.87, 16.71], [-1.16, 3.87, 16.71], [-5.4, 6.32, 16.73], [-4.08, 1.03, 17.01], [-0.0, 0.22, 17.26], [-3.97, 5.5, 17.29], [-3.97, 2.56, 17.83], [-1.17, 3.56, 18.41], [-5.4, 2.63, 18.82], [-2.59, 2.66, 18.84], [-0.32, 0.0, 18.94], [-4.08, 5.56, 19.02], [-1.28, 5.03, 19.32], [-0.0, 6.17, 19.59], [-0.0, 1.35, 19.98], [-2.81, 5.22, 20.14], [-2.81, 2.3, 20.53], [-4.08, 1.16, 20.8], [-1.25, 1.73, 21.12], [-3.1, 3.88, 21.2], [-5.4, 6.52, 21.28], [-2.59, 6.5, 21.28], [-3.99, 7.42, 21.71], [-1.18, 6.42, 22.26], [-1.22, 1.64, 22.86], [-2.8, 4.09, 22.9], [-1.29, 4.94, 23.19], [-2.64, 2.45, 23.41], [-4.01, 0.02, 23.38], [-1.21, 0.0, 23.34], [-5.48, 2.57, 23.64], [-4.01, 4.89, 23.79], [-0.04, 4.63, 24.39], [-4.06, 1.65, 23.97], [-4.02, 6.44, 24.54], [-1.19, 7.28, 24.99], [-5.54, 6.2, 25.24], [-2.72, 6.77, 25.64], [-0.39, 3.79, 25.91], [-4.09, 1.47, 25.72], [-1.25, 1.0, 25.96], [-0.11, 2.17, 25.54], [-2.85, 0.57, 26.45], [-11.27, 0.75, 7.29], [-14.2, 2.34, 7.91], [-15.24, 1.05, 7.43], [-12.57, 1.63, 7.76], [-14.65, 3.83, 7.56], [-16.76, 6.88, 7.78], [-13.89, 6.31, 8.14], [-15.16, 7.31, 8.39], [-12.39, 6.42, 8.9], [-12.43, 1.58, 9.58], [-14.18, 4.72, 8.88], [-12.49, 4.86, 9.57], [-13.95, 2.3, 9.73], [-15.26, 7.73, 10.06], [-12.38, 7.7, 10.07], [-16.67, 2.43, 10.07], [-15.37, 4.97, 10.19], [-11.26, 4.11, 10.5], [-15.24, 1.61, 10.59], [-15.22, 6.41, 11.14], [-12.4, 7.4, 11.75], [-16.62, 6.51, 12.16], [-13.82, 6.5, 12.14], [-11.54, 3.87, 12.24], [-15.31, 1.69, 12.31], [-12.5, 1.16, 12.62], [-11.23, 2.3, 12.89], [-11.23, 5.22, 13.27], [-14.04, 1.35, 13.44], [-14.04, 6.17, 13.82], [-15.31, 5.03, 14.09], [-12.5, 5.56, 14.4], [-14.35, 7.74, 14.47], [-16.62, 2.66, 14.57], [-13.82, 2.63, 14.59], [-15.2, 3.56, 15.01], [-12.39, 2.56, 15.59], [-12.39, 5.5, 16.13], [-14.04, 0.22, 16.16], [-12.5, 1.03, 16.4], [-13.82, 6.32, 16.69], [-15.2, 3.87, 16.71], [-12.39, 3.87, 16.71], [-16.62, 6.32, 16.73], [-15.31, 1.03, 17.01], [-11.23, 0.22, 17.26], [-15.2, 5.5, 17.29], [-15.2, 2.56, 17.83], [-12.39, 3.56, 18.41], [-16.62, 2.63, 18.82], [-13.82, 2.66, 18.84], [-11.54, 0.0, 18.94], [-15.31, 5.56, 19.02], [-12.5, 5.03, 19.32], [-11.23, 6.17, 19.59], [-11.23, 1.35, 19.98], [-14.04, 5.22, 20.14], [-14.04, 2.3, 20.53], [-15.31, 1.16, 20.8], [-12.51, 1.68, 21.09], [-14.34, 3.88, 21.2], [-16.62, 6.51, 21.27], [-13.8, 6.48, 21.3], [-15.19, 7.41, 21.68], [-12.38, 6.41, 22.31], [-12.41, 1.63, 22.82], [-14.03, 4.1, 22.89], [-12.51, 4.92, 23.22], [-13.84, 2.44, 23.35], [-15.18, 7.73, 23.35], [-12.38, 7.75, 23.4], [-16.75, 2.39, 23.75], [-15.23, 4.89, 23.84], [-11.24, 4.11, 24.13], [-15.19, 1.6, 23.91], [-15.16, 6.47, 24.55], [-12.4, 7.41, 25.11], [-16.74, 6.24, 25.2], [-13.95, 6.9, 25.68], [-11.48, 3.77, 25.88], [-15.35, 1.58, 25.63], [-12.54, 1.13, 26.03], [-11.19, 2.13, 26.28], [-14.18, 0.73, 26.55], [-13.5, 5.4, 48.01], [-12.24, 7.58, 48.74], [-14.48, 0.41, 47.33], [-8.97, 5.86, 46.87], [-11.2, 7.27, 46.38], [-16.31, 7.21, 45.56], [-12.84, 3.46, 44.9], [-12.26, 5.97, 44.31], [-14.49, 7.37, 43.49], [-8.28, 4.83, 42.8], [-10.6, 6.15, 42.07], [-15.71, 6.18, 41.31], [-12.33, 2.3, 40.69], [-11.88, 4.83, 40.0], [-14.02, 6.21, 39.3], [-13.46, 0.99, 38.7], [-10.08, 4.99, 37.9], [-9.49, 7.6, 37.21], [-11.81, 1.18, 36.48], [-11.31, 3.8, 35.72], [-13.54, 5.07, 35.09], [-13.08, 7.6, 34.4], [-15.23, 1.24, 33.7], [-9.05, 6.35, 33.1], [-11.48, 7.37, 32.08], [-16.32, 7.66, 31.82], [-13.02, 3.7, 30.86], [-12.39, 6.08, 29.71], [-14.51, 7.52, 29.95], [-8.9, 5.0, 28.51], [-11.13, 5.25, 27.0], [-16.22, 7.04, 28.09], [-2.28, 2.82, 48.01], [-1.02, 5.0, 48.74], [-3.26, 5.58, 47.33], [-14.59, 3.28, 46.87], [-16.81, 4.69, 46.38], [-5.08, 4.63, 45.56], [-1.61, 0.88, 44.9], [-1.03, 3.39, 44.31], [-3.26, 4.79, 43.49], [-13.9, 2.25, 42.8], [-16.22, 3.56, 42.07], [-4.48, 3.6, 41.31], [-1.1, 7.46, 40.69], [-0.65, 2.24, 40.0], [-2.79, 3.63, 39.3], [-2.23, 6.15, 38.7], [-15.7, 2.4, 37.9], [-15.1, 5.02, 37.21], [-0.58, 6.34, 36.48], [-0.08, 1.22, 35.72], [-2.31, 2.49, 35.09], [-1.86, 5.02, 34.4], [-4.0, 6.4, 33.7], [-14.67, 3.77, 33.1], [-0.19, 4.95, 32.17], [-5.07, 5.36, 31.47], [-1.55, 1.53, 31.01], [-1.29, 4.01, 29.78], [-3.5, 5.37, 29.24], [-14.29, 2.14, 28.82], [-0.05, 4.68, 27.49], [-5.65, 4.8, 27.75], [-7.89, 0.23, 48.01], [-6.63, 2.42, 48.74], [-8.87, 2.99, 47.33], [-3.36, 0.7, 46.87], [-5.59, 2.11, 46.38], [-10.69, 2.04, 45.56], [-7.23, 6.04, 44.9], [-6.64, 0.81, 44.31], [-8.88, 2.21, 43.49], [-2.67, 7.41, 42.8], [-4.99, 0.98, 42.07], [-10.1, 1.02, 41.31], [-6.71, 4.88, 40.69], [-6.26, 7.41, 40.0], [-8.41, 1.04, 39.3], [-7.84, 3.57, 38.7], [-4.47, 7.57, 37.9], [-3.88, 2.44, 37.21], [-6.2, 3.76, 36.48], [-5.69, 6.38, 35.72], [-7.92, 7.65, 35.09], [-7.47, 2.44, 34.4], [-9.61, 3.82, 33.7], [-3.44, 1.19, 33.1], [-5.53, 2.85, 32.44], [-10.75, 2.44, 31.82], [-7.63, 6.38, 30.66], [-6.97, 1.4, 30.54], [-9.07, 2.82, 29.87], [-3.2, 0.4, 28.96], [-5.42, 2.03, 28.66], [-10.14, 0.97, 28.4]], "largest_force_eV_per_A": 0.039}, "notes_on_the_results": {"warnings": ["Alone, the slab of Si₃N₄ has states deep in its gap, as a face that isn't fully reconstructed does. Its bare levels, the dipole and the work may therefore be far from a real surface's, and so may the line-up where the crystals hardly bond.", "The joined cell has rearranged, moving an atom of Ga in AgGaTe₂ by 1.8 Å, and another search could end elsewhere.", "The crystals have begun to react or mix, and the values include that. These atoms have lost at least half of their shortest bonds to their own crystal, and are bonded to the other: 1 Te of AgGaTe₂ (from Ga to Si)."]}, "run_times": ["structure search with the learned potential PET-MAD and D3 (348 atoms): 3,365 s on 16 vCPUs (AMD EPYC).", "r²SCAN+rVV10 potentials and edges of a bulk crystal in our DFT code, 2 runs (8 to 28 atoms): 8 s each on 16 vCPUs (AMD EPYC).", "HSE06 band edges of a bulk crystal in our DFT code, 2 runs (8 to 28 atoms): 12 to 13 s each on 16 vCPUs (AMD EPYC).", "r²SCAN+rVV10 relaxation of a slab in our DFT code, 7 runs (96 to 348 atoms): 131 to 3,012 s each on 16 vCPUs (AMD EPYC).", "r²SCAN+rVV10 single point of a slab in our DFT code, 3 runs (348 atoms): 624 to 951 s each on 60 vCPUs (AMD EPYC, Intel Xeon).", "r²SCAN+rVV10 single point of a slab in our DFT code, 4 runs (96 to 252 atoms): 116 to 291 s each on 16 vCPUs (AMD EPYC)."]}